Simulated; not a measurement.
{"formula": "Nb4SbS8", "space_group": "P6_3/mmc", "property": "Bader charges", "method": {"name": "r²SCAN, with Bader's analysis of the density", "program": "our DFT code", "known_error": "In our tests on over 100 crystals, our DFT code's and VASP's mean charges of an element differed by 0.01 e in the median, and by about 0.3 e at most, in perchlorates, where our DFT code's match a calculation with all the electrons."}, "notes": ["Sites are numbered by element in the order of the structure's list, and are given only where an element's atoms differ by 0.05 e or more.", "A Bader charge is not an oxidation state: in a salt it's usually smaller, and in an alloy it also counts how the atoms share the space.", "Our own script averages the atoms' charges, and gives any maximum of the density on a bond between two like atoms of a non-metal or metalloid to those atoms.", "Electrons between the atoms, as in an electride, count as an atom's unless the density has a maximum there.", "The values leave out spin–orbit coupling."], "structure": {"cell": {"a": 6.733, "c": 13.753}, "sites": [["Nb", "2b", 0, 0, 0.25], ["Nb", "6h", 0.494, 0.988, 0.25], ["Sb", "2a", 0, 0, 0], ["S", "4f", "1/3", "2/3", 0.1346], ["S", "12k", 0.1685, 0.337, 0.638]], "relaxed_in": "r²SCAN", "starting_structure": "a guess, made by putting other elements into another crystal's structure, and relaxing or resizing it with learned potentials"}, "values": {"mean_charges_e": {"Nb": 1.59, "Sb": 1.32, "S": -0.96}, "charges_of_unlike_sites_e": {"S1": -0.91, "S2": -0.97}, "mean_basin_volumes_Å3": {"Nb": 13.2, "Sb": 21.6, "S": 24.4}}, "ground_state": {"method": "r²SCAN", "program": "our DFT code", "energy_above_hull_meV_per_atom": 0, "magnetic_order": "none"}, "run_times": {"this_property": ["Our DFT code, r²SCAN single point with Bader charges (26 atoms, 256 k-points): 24 s on 16 vCPUs (AMD EPYC)."]}}